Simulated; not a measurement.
{"material": "amorphous As₂₃Ge₁₄Te₅₁Se₁₂", "family": "chalcogenide glasses", "design": {"Ge": 14, "As": 23, "Sb": 0, "Si": 0, "Ga": 0, "chalcogens": {"Te": 81, "Se": 19}}, "nominal_atomic_percent": {"As": 23, "Ge": 14, "Te": 51.03, "Se": 11.97}, "method": "One small cell of this glass, which a learned potential quenched from the melt. r²SCAN-D3 in the DFT code relaxed the atoms without spin, in a cell whose volume the potential had set, and HSE06 was run on the result. A gap lies between a cell's highest filled and lowest empty levels at Γ. The gap without tail states leaves about four orbitals per hundred atoms out of each band. The formation energy is from the elements' crystals, with no correction. The quench is many orders of magnitude faster than any real melt's, and the glass has no hydrogen or pores, so a deposited film may be denser or lighter. This composition may crystallise or unmix when it is really melted. In tests r²SCAN-D3 lowered the potential's resting cells by 20 to 75 meV/atom, so the potential's structures are approximate.", "check_against_measurements": "None of these values has been checked against measurements.", "atoms_in_the_cell": {"As": 18, "Ge": 11, "Se": 9, "Te": 40}, "shows_crystalline_order": false, "formation_energy_ev_per_atom": 0.036, "r2scan_gap_ev": 0.668, "r2scan_gap_without_tail_states_ev": 1.085, "hse06_gap_ev": 1.034, "hse06_gap_without_tail_states_ev": 1.443, "relaxation": {"converged": true, "steps": 15, "energy_change_ev": -2.154, "largest_force_left_ev_per_angstrom": 0.038}, "structure_from_the_learned_potential": {"cubic_cell_side_angstrom": 13.749, "positions_angstrom": {"As": [[0.886, 2.474, 8.808], [6.743, 8.354, 8.359], [13.229, 12.876, 7.607], [0.643, 4.318, 12.874], [10.241, 2.267, 13.397], [12.613, 5.135, 6.87], [11.696, 7.361, 7.518], [11.368, 5.383, 10.621], [2.811, 4.536, 4.061], [11.082, 12.194, 6.453], [13.092, 1.508, 7.012], [2.294, 7.755, 10.669], [12.779, 7.277, 9.789], [7.673, 7.586, 0.06], [12.92, 11.231, 11.235], [9.358, 6.89, 10.564], [7.921, 5.654, 12.183], [10.975, 6.212, 3.233]], "Ge": [[9.657, 4.676, 13.661], [1.972, 8.511, 3.433], [6.1, 0.192, 4.006], [3.081, 1.34, 6.391], [12.255, 9.347, 4.515], [12.424, 13.265, 9.915], [6.867, 0.255, 0.21], [4.685, 5.803, 3.027], [3.941, 11.519, 2.339], [3.806, 5.183, 12.891], [9.181, 11.972, 10.257]], "Se": [[13.354, 8.894, 6.623], [8.769, 1.304, 1.304], [8.262, 9.691, 7.037], [1.872, 6.247, 0.062], [2.551, 0.793, 8.673], [1.084, 6.078, 9.381], [10.197, 0.349, 10.024], [12.096, 11.71, 4.333], [2.68, 3.318, 11.952]], "Te": [[3.971, 8.004, 1.747], [10.847, 4.371, 5.085], [2.474, 10.845, 4.451], [4.706, 6.654, 10.88], [10.377, 0.622, 5.166], [7.5, 11.86, 8.256], [6.125, 2.175, 12.297], [6.593, 6.434, 4.708], [0.721, 2.887, 1.344], [2.411, 10.936, 0.078], [1.637, 6.587, 5.183], [6.217, 2.853, 8.619], [0.543, 12.849, 0.971], [13.588, 1.539, 11.039], [2.618, 12.656, 11.471], [6.236, 10.225, 2.655], [4.942, 7.771, 6.486], [8.216, 11.647, 12.752], [0.928, 1.253, 4.915], [2.515, 9.466, 8.653], [6.619, 9.4, 12.124], [8.173, 6.131, 8.351], [7.996, 12.181, 3.618], [10.942, 10.068, 9.972], [3.945, 3.817, 6.356], [10.123, 8.588, 0.057], [11.743, 6.312, 13.563], [9.9, 8.24, 4.551], [11.008, 3.811, 8.527], [6.963, 2.611, 4.372], [13.428, 8.642, 2.266], [8.722, 5.174, 2.301], [11.839, 2.223, 1.741], [11.937, 12.061, 13.54], [6.245, 0.51, 10.065], [4.466, 0.374, 1.931], [8.224, 1.886, 6.723], [4.773, 13.122, 6.073], [4.291, 11.072, 9.972], [5.533, 4.389, 0.99]]}}, "structure_relaxed_by_dft": {"cubic_cell_side_angstrom": 13.749, "positions_angstrom": {"As": [[0.729, 2.523, 8.562], [6.713, 8.11, 8.471], [12.939, 12.969, 7.407], [0.828, 3.86, 12.602], [10.507, 2.49, 13.483], [12.697, 5.087, 6.751], [11.827, 7.335, 7.44], [11.366, 5.488, 10.584], [2.773, 4.523, 4.21], [10.884, 12.304, 6.173], [12.955, 1.605, 6.756], [2.274, 7.662, 11.033], [12.834, 7.305, 9.725], [7.572, 7.587, 0.045], [12.843, 11.412, 10.98], [9.284, 6.905, 10.52], [7.888, 5.709, 12.196], [10.976, 6.453, 3.152]], "Ge": [[9.696, 4.869, 13.63], [1.975, 8.452, 3.434], [6.079, 0.24, 4.095], [3.076, 1.413, 6.369], [12.228, 9.489, 4.418], [12.125, 13.35, 9.689], [7.193, 0.072, 0.494], [4.747, 5.647, 3.215], [4.162, 11.357, 2.29], [3.863, 4.837, 13.141], [8.966, 11.871, 10.171]], "Se": [[13.357, 8.984, 6.518], [9.081, 1.418, 1.362], [8.325, 9.528, 7.351], [1.79, 5.692, 0.218], [2.4, 0.807, 8.554], [1.141, 6.015, 9.639], [9.925, 0.291, 10.277], [12.176, 11.824, 4.179], [2.939, 2.998, 11.901]], "Te": [[3.865, 7.662, 1.797], [10.861, 4.553, 4.947], [2.679, 10.762, 4.4], [4.641, 6.477, 11.191], [10.082, 0.719, 4.959], [7.506, 11.838, 8.017], [7.049, 1.932, 12.375], [6.705, 6.423, 4.792], [0.712, 2.25, 0.997], [2.732, 10.529, 0.148], [1.597, 6.613, 5.263], [6.409, 3.28, 8.964], [0.645, 13.067, 0.644], [13.414, 1.576, 10.748], [2.78, 12.426, 11.857], [6.472, 10.272, 2.517], [4.915, 7.526, 6.683], [7.77, 11.549, 12.511], [0.972, 1.259, 4.832], [2.75, 9.202, 8.94], [6.287, 9.188, 12.073], [8.321, 6.014, 8.228], [8.124, 12.396, 3.737], [10.897, 10.098, 9.899], [3.77, 3.926, 6.575], [9.88, 8.895, 0.024], [11.579, 6.73, 13.35], [9.847, 8.475, 4.407], [11.098, 3.883, 8.467], [6.792, 2.698, 4.449], [13.435, 8.716, 2.222], [8.818, 5.213, 2.32], [12.01, 3.137, 1.833], [12.008, 12.189, 13.392], [5.644, 0.891, 10.232], [4.324, 0.222, 2.119], [7.979, 2.165, 6.909], [4.759, 13.189, 6.157], [4.367, 11.234, 9.929], [5.565, 4.044, 1.26]]}}, "run_times": ["a learned potential's quench at 0.5 K/ps in LAMMPS, 4 melts to a run, 4 runs (400 atoms): 4,357 to 7,853 s each on 4 vCPUs (AMD EPYC, Intel Xeon).", "a learned potential's quench of 6 small cells in LAMMPS (78 atoms): 169 s on 4 vCPUs (Intel Xeon).", "r²SCAN-D3 relaxation, 6 runs (78 to 80 atoms): 135 to 818 s each on 16 vCPUs (AMD EPYC, Intel Xeon).", "r²SCAN-D3 single point, 6 runs (78 to 80 atoms): 13 to 39 s each on 16 vCPUs (AMD EPYC, Intel Xeon).", "HSE06 single point, 6 runs (78 to 80 atoms): 33 to 87 s each on 16 vCPUs (AMD EPYC, Intel Xeon)."]}